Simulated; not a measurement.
{"series": "Diffusion of the Co interstitial along grain boundaries of CoSi (B20)", "what_changes": "the boundary", "about": "These values are gathered from the members' own records, and the series may have further members that aren't given here. A pair of members is compared in the methods that have both. The methods disagree on it if two put it in opposite orders, each by more than any stated margin, and it's otherwise too close to tell if one is within that margin. Signs are counted likewise. A percentage is null where the mean size is within the margin. Agreement between methods doesn't show that they're right.", "quantities": [{"quantity": "migration barrier in the easiest direction, in eV", "methods_and_checks": ["Each migration barrier counts from the lowest state in its own cell, so a boundary that binds the mover can have a higher one than the crystal and still carry more. A migration barrier leaves out the cost of forming the defect. Antisites weren't sought beside a guest, while one of the host's own defects stands for any small group that was found with that atom less or more. Too few measurements could be compared to pass or fail our migration barriers in conducting compounds. The mean error of r²SCAN was 1.56 eV for 3 loosely measured activation energies of guests in films of TiN (205% of their size, with all of ours too high). Such measurements disagree widely, and a film may have open gaps between its grains."], "members": [{"member": "(110) twin boundary"}, {"member": "Σ5 (210) twin boundary"}, {"member": "Σ3 (112) twin boundary"}, {"member": "Σ3 (111) twin boundary"}]}, {"quantity": "segregation energy of the lowest state, in eV (negative where it's bound)", "methods_and_checks": ["Each migration barrier counts from the lowest state in its own cell, so a boundary that binds the mover can have a higher one than the crystal and still carry more. A migration barrier leaves out the cost of forming the defect. Antisites weren't sought beside a guest, while one of the host's own defects stands for any small group that was found with that atom less or more. Too few measurements could be compared to pass or fail our migration barriers in conducting compounds. The mean error of r²SCAN was 1.56 eV for 3 loosely measured activation energies of guests in films of TiN (205% of their size, with all of ours too high). Such measurements disagree widely, and a film may have open gaps between its grains. The perfect crystal's energy, from which a segregation energy counts, is corrected to a cell of 432 sites, by r²SCAN's change there, in every method. "], "members": [{"member": "(110) twin boundary"}, {"member": "Σ5 (210) twin boundary"}, {"member": "Σ3 (112) twin boundary"}, {"member": "Σ3 (111) twin boundary"}]}, {"quantity": "migration barrier in the easiest direction less the perfect crystal's, in eV", "methods_and_checks": ["Each migration barrier counts from the lowest state in its own cell, so a boundary that binds the mover can have a higher one than the crystal and still carry more. A migration barrier leaves out the cost of forming the defect. Antisites weren't sought beside a guest, while one of the host's own defects stands for any small group that was found with that atom less or more. Too few measurements could be compared to pass or fail our migration barriers in conducting compounds. The mean error of r²SCAN was 1.56 eV for 3 loosely measured activation energies of guests in films of TiN (205% of their size, with all of ours too high). Such measurements disagree widely, and a film may have open gaps between its grains."], "members": [{"member": "(110) twin boundary"}, {"member": "Σ5 (210) twin boundary"}, {"member": "Σ3 (112) twin boundary"}, {"member": "Σ3 (111) twin boundary"}]}, {"quantity": "activation energy of that mover's dilute flux in the easiest direction less the perfect crystal's, in eV (with the segregation energy counted)", "methods_and_checks": ["Each migration barrier counts from the lowest state in its own cell, so a boundary that binds the mover can have a higher one than the crystal and still carry more. A migration barrier leaves out the cost of forming the defect. Antisites weren't sought beside a guest, while one of the host's own defects stands for any small group that was found with that atom less or more. Too few measurements could be compared to pass or fail our migration barriers in conducting compounds. The mean error of r²SCAN was 1.56 eV for 3 loosely measured activation energies of guests in films of TiN (205% of their size, with all of ours too high). Such measurements disagree widely, and a film may have open gaps between its grains. The perfect crystal's energy, from which a segregation energy counts, is corrected to a cell of 432 sites, by r²SCAN's change there, in every method. "], "members": [{"member": "(110) twin boundary"}, {"member": "Σ5 (210) twin boundary"}, {"member": "Σ3 (112) twin boundary"}, {"member": "Σ3 (111) twin boundary"}]}]}